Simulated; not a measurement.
{"subject": "Segregation of W to the (21-31) twin boundary of Ru (hcp)", "series": ["Guests at the (21-31) twin boundary of Ru (hcp), in which the guest changes", "W at the grain boundaries of Ru (hcp), in which the boundary changes", "W at the (21-31) twin boundary of hcp metals, in which the host changes"], "method": "Plane-wave PAW r²SCAN, at a cutoff of 450 eV, with no spin–orbit coupling, zero-point energy or entropy. The periodic cell has 168 sites and one guest for every 0.93 nm² of the boundary, 8.9 Å from its images. Its size is fixed, and its second boundary, whose atoms are held, is 12.4 Å away. The learned potential PET-MAD proposed forms at the boundary from 31 starts. r²SCAN relaxed 7 of those forms, mostly the likeliest to be lowest. The perfect crystal, in a cell of 96 sites, was searched likewise. The starts had the guest both on sites and in holes, and an atom that it replaces goes to the perfect crystal. A guest beside a vacancy wasn't tried, and a large one may lie lower there. Relaxations ran to 0.015 eV/Å, looser than the program's default, on 4 k-points with a Gaussian smearing of 0.25 eV. Each energy is a single point on 25 k-points, at a smearing of 0.15 eV, with a search for lower electronic states, extrapolated to no smearing. In those the program solves a few k-points and interpolates to the rest, which isn't its default, and the search's trials take a coarser mesh. The other cells' meshes are about as dense. The other methods are such single points on r²SCAN's lowest structures, scaled to their own volume of Ru: PBEsol (360 eV, lengths × 0.9954) and RPBE (360 eV, lengths × 1.0116). Neighbours are an element's atoms up to 1.25 times as far as its nearest. A segregation energy is a form's energy less that of the guest's lowest form in the perfect crystal, so a negative one means that the boundary binds it. Whether the guest would dissolve or precipitate isn't tested.", "known_errors": "In our tests on 14 cases in metals, twice the area moved the lowest segregation energy by 0.04 eV on average (6% of the mean size, and at most 0.20 eV), and the change in the work of separation by 0.05 eV on average (5% of the mean size, and at most 0.39 eV). Harder searches on other potentials found a form over 0.05 eV lower, in the bulk or at the boundary, in none of 40 random cases, and on the faces in 1 of 40.", "lab_check": "This sort missed its lab check, of segregation energies in metals. Differences between guests' enthalpies in one metal were off by 0.43 eV, or 139% of their measured size. The median of three of our higher-energy boundaries stood for a polycrystal. Ours is the lowest site's energy at 0 K, while a measurement is made hot, and averages over many sites.", "clean_boundary": {"method": "r²SCAN", "crystal": "hcp", "disorientation_deg": 31.92, "energy_J_m2": 1.965, "excess_volume_A": 0.3, "work_of_separation_J_m2": 5.08, "roomiest_hole_radius_A": 2.09, "roomiest_hole_radius_in_the_bulk_A": 1.89, "repeat_in_coincidence_cells": 1, "found_by": "A search of 1,665 trials on interatomic potentials, ranked by the learned PET-MAD, varied the grains' slide, the boundary's number of atoms and its repeat, at the crystal's composition. r²SCAN relaxed the lowest candidates, and this is the lowest of those that ended soundly, or the simplest that ties with it."}, "in_the_perfect_crystal": [{"form": "in place of Ru", "r²SCAN": {"site_without_the_guest": {"neighbours": "12 Ru at a mean 2.67 Å", "Voronoi_volume_A3": 13.5}, "guest_to_neighbours_A": {"Ru": [2.65, 2.65, 2.65, 2.65, 2.65, 2.65, 2.72, 2.72, 2.72, 2.72, 2.72, 2.72]}, "guest_Voronoi_volume_A3": 13.7, "largest_move_of_the_host_A": 0.02, "guest_Bader_charge_e": 0.91}}], "at_the_boundary": [{"form": "in place of Ru, 0.6 Å from the plane (the roomiest site)", "such_places_per_nm2": 3.21, "r²SCAN": {"site_without_the_guest": {"neighbours": "10 Ru at a mean 2.72 Å", "Voronoi_volume_A3": 15.6}, "guest_to_neighbours_A": {"Ru": [2.48, 2.54, 2.64, 2.67, 2.68, 2.72, 2.82, 2.88, 2.92, 3.04]}, "guest_Voronoi_volume_A3": 15.9, "largest_move_of_the_host_A": 0.04, "guest_Bader_charge_e": 0.92, "segregation_energy_eV": -0.24}}, {"form": "in place of Ru, 2.2 Å from the plane", "such_places_per_nm2": 3.21, "r²SCAN": {"site_without_the_guest": {"neighbours": "12 Ru at a mean 2.71 Å", "Voronoi_volume_A3": 14.2}, "guest_to_neighbours_A": {"Ru": [2.62, 2.63, 2.64, 2.65, 2.67, 2.72, 2.72, 2.73, 2.76, 2.77, 2.8, 3.01]}, "guest_Voronoi_volume_A3": 14.4, "largest_move_of_the_host_A": 0.04, "guest_Bader_charge_e": 0.9, "segregation_energy_eV": -0.17}}, {"form": "in place of Ru, 2.4 Å from the plane", "such_places_per_nm2": 3.21, "r²SCAN": {"site_without_the_guest": {"neighbours": "11 Ru at a mean 2.67 Å", "Voronoi_volume_A3": 14.3}, "guest_to_neighbours_A": {"Ru": [2.64, 2.65, 2.65, 2.66, 2.68, 2.69, 2.69, 2.71, 2.72, 2.76, 2.79]}, "guest_Voronoi_volume_A3": 14.7, "largest_move_of_the_host_A": 0.06, "guest_Bader_charge_e": 0.91, "segregation_energy_eV": -0.14}}, {"form": "in place of Ru, 2.9 Å from the plane", "such_places_per_nm2": 3.21, "r²SCAN": {"site_without_the_guest": {"neighbours": "12 Ru at a mean 2.68 Å", "Voronoi_volume_A3": 13.5}, "guest_to_neighbours_A": {"Ru": [2.62, 2.62, 2.63, 2.65, 2.66, 2.68, 2.7, 2.7, 2.71, 2.77, 2.77, 2.78]}, "guest_Voronoi_volume_A3": 13.8, "largest_move_of_the_host_A": 0.04, "guest_Bader_charge_e": 0.91, "segregation_energy_eV": -0.09}}, {"form": "in place of Ru, 1.6 Å from the plane", "such_places_per_nm2": 3.21, "r²SCAN": {"site_without_the_guest": {"neighbours": "11 Ru at a mean 2.71 Å", "Voronoi_volume_A3": 15.1}, "guest_to_neighbours_A": {"Ru": [2.64, 2.68, 2.69, 2.71, 2.72, 2.72, 2.73, 2.73, 2.77, 2.9, 2.94]}, "guest_Voronoi_volume_A3": 15.6, "largest_move_of_the_host_A": 0.06, "guest_Bader_charge_e": 0.86, "segregation_energy_eV": -0.07}}, {"form": "in place of Ru, 0.9 Å from the plane", "such_places_per_nm2": 3.21, "r²SCAN": {"site_without_the_guest": {"neighbours": "10 Ru at a mean 2.63 Å", "Voronoi_volume_A3": 14.2}, "guest_to_neighbours_A": {"Ru": [2.37, 2.6, 2.63, 2.65, 2.65, 2.66, 2.67, 2.71, 2.77, 2.82]}, "guest_Voronoi_volume_A3": 14.4, "largest_move_of_the_host_A": 0.06, "guest_Bader_charge_e": 0.89, "segregation_energy_eV": -0.03}}, {"form": "in place of Ru, 3.1 Å from the plane (the tightest site)", "such_places_per_nm2": 3.21, "r²SCAN": {"site_without_the_guest": {"neighbours": "12 Ru at a mean 2.65 Å", "Voronoi_volume_A3": 13.2}, "guest_to_neighbours_A": {"Ru": [2.59, 2.6, 2.62, 2.65, 2.65, 2.67, 2.68, 2.68, 2.69, 2.72, 2.72, 2.72]}, "guest_Voronoi_volume_A3": 13.4, "largest_move_of_the_host_A": 0.03, "guest_Bader_charge_e": 0.89, "segregation_energy_eV": 0.13}}], "lowest_form": {"segregation_energy_eV": {"r²SCAN": -0.24, "PBEsol": -0.27, "RPBE": -0.21}, "agreement": "The methods agree on the sign. In r²SCAN, PBEsol and RPBE the boundary binds the guest. They span 0.06 eV, or 22% of the largest."}, "cohesion": {"method": "The cell is parted at the weakest cut that was found for the clean boundary (others may be as weak) by 13 Å of vacuum, with a dipole correction, and relaxed. The change in the work of separation is the guest's energy on the faces less that in its lowest form at the boundary (Rice and Wang's measure), so a positive one strengthens it and a negative one embrittles it. This is ideal brittle parting, with no plasticity, and it matters only as far as the guest gathers there. r²SCAN relaxed 4 of the potential's forms on the faces.", "lab_check": "This sort passed its lab check, of the sign of a guest's effect on cohesion in metals. Most of those measurements are loose, and the size of the change is unchecked.", "doubts": ["Some of these results are doubtful; see the notes after them."], "with_the_guest_in_its_lowest_form_on_or_just_under_either_face": {"form": "in place of Ru, 2.6 Å beneath the outermost plane of a face", "r²SCAN": {"site_without_the_guest": {"neighbours": "12 Ru at a mean 2.66 Å", "Voronoi_volume_A3": 13.2}, "guest_to_neighbours_A": {"Ru": [2.58, 2.59, 2.63, 2.65, 2.66, 2.66, 2.66, 2.67, 2.71, 2.74, 2.75, 2.75]}, "guest_Voronoi_volume_A3": 13.4, "largest_move_of_the_host_A": 0.04, "guest_Bader_charge_e": 0.98, "change_in_work_function_eV": 0.01, "segregation_energy_eV": -0.34}, "change_in_work_of_separation_eV_per_guest": {"r²SCAN": -0.1, "PBEsol": -0.09, "RPBE": -0.14}, "at_this_coverage": {"r²SCAN": {"J_m2": -0.02, "percent_of_the_clean_work": -0.3}}, "agreement": "The methods agree on the sign. In r²SCAN, PBEsol and RPBE it lowers the work of separation of the boundary. They span 0.05 eV, or 36% of the largest."}, "with_the_guest_left_where_that_cut_finds_it": {"form": "in place of Ru, in the outermost plane of a face", "r²SCAN": {"site_without_the_guest": {"neighbours": "6 Ru at a mean 2.60 Å"}, "guest_to_neighbours_A": {"Ru": [2.51, 2.51, 2.52, 2.58, 2.63, 2.66]}, "largest_move_of_the_host_A": 0.05, "guest_Bader_charge_e": 0.64, "change_in_work_function_eV": -0.02, "segregation_energy_eV": 0.28}, "change_in_work_of_separation_eV_per_guest": {"r²SCAN": 0.52, "PBEsol": 0.41, "RPBE": 0.5}, "at_this_coverage": {"r²SCAN": {"J_m2": 0.09, "percent_of_the_clean_work": 1.8}}, "agreement": "The methods agree on the sign. In r²SCAN, PBEsol and RPBE it raises the work of this parting, which isn't the easiest. They span 0.11 eV, or 21% of the largest."}, "notes_on_the_results": {"doubts": ["In r²SCAN, on the faces, the cell without the guest is magnetic, which may be an artefact."]}}, "structure": {"about": "The lowest form at the boundary, relaxed in r²SCAN, in Å, from the guest outwards. The boundary is normal to z.", "cell": [[8.669, 6.17, 0.0], [-6.474, 6.17, 0.0], [0.0, 0.0, 24.867]], "atoms": "W 0.00 0.00 0.00; Ru 1.07 0.98 -2.01; Ru -2.32 -0.64 -0.81; Ru -1.84 1.58 1.04; Ru 1.75 -0.51 1.96; Ru 1.00 -2.46 0.34; Ru 0.65 1.89 1.85; Ru -0.79 -0.25 2.70; Ru -1.49 -2.19 1.11; Ru 2.74 -0.62 -0.81; Ru -0.43 -1.17 -2.77; Ru -1.48 1.21 -2.65; Ru -1.16 -3.14 -1.15; Ru 3.21 1.56 1.01; Ru 1.42 -2.84 -1.94; Ru -0.45 3.72 0.34; Ru -0.01 3.31 -1.91; Ru -3.30 -0.51 1.94; Ru 0.30 -2.64 2.91; Ru 2.44 3.02 -1.14; Ru -2.61 3.02 -1.14; Ru 2.10 -0.89 -3.49; Ru 3.55 -2.18 1.12; Ru -3.99 0.99 -1.98; Ru 3.58 1.21 -2.65; Ru 0.34 0.78 -4.54; Ru -2.96 -0.89 -3.48; Ru 2.13 3.98 1.12; Ru 2.50 1.42 3.69; Ru -1.13 3.53 2.90; Ru -2.56 1.42 3.69; Ru -0.41 -4.60 1.02; Ru 1.04 -0.69 4.57; Ru -0.03 1.71 4.42; Ru -4.07 -2.45 0.34; Ru -2.22 -2.35 3.59; Ru -3.63 -2.86 -1.92; Ru -5.00 0.02 0.00; Ru 4.27 -0.24 2.69; Ru 1.81 2.91 -3.73; Ru 5.10 0.01 0.00; Ru -4.41 1.87 1.85; Ru 2.83 -2.35 3.59; Ru -1.82 -3.27 -3.73; Ru 0.68 -2.97 -4.42; Ru 1.40 3.83 3.60; Ru 4.61 -1.18 -2.74; Ru -0.75 3.20 -4.41; Ru -1.49 -0.40 5.29; Ru -2.98 -4.30 1.83; Ru -0.05 -4.96 -2.65; Ru -1.12 -1.32 -5.38; Ru -3.24 2.90 -3.73; Ru 1.32 5.55 -0.80; Ru -2.18 1.08 -5.25; Ru 2.87 1.08 -5.25; Ru -4.01 -0.69 4.57; Ru -1.13 -4.75 3.69; Ru -0.41 -2.82 5.45; Ru -4.75 -2.64 2.91; Ru -5.49 -1.18 -2.74; Ru 0.66 5.28 -3.47; Ru 1.40 -1.03 -6.13; Ru 3.56 -0.40 5.29; Ru -5.83 -0.25 2.69; Ru 6.12 0.99 -1.98; Ru -4.71 0.78 -4.53; Ru -1.83 3.35 5.45; Ru 1.76 1.24 6.31; Ru 3.93 -1.32 -5.38; Ru -4.37 -2.97 -4.41; Ru 5.02 1.71 4.43; Ru 1.06 2.72 -6.28; Ru -5.08 1.71 4.43; Ru 2.11 -2.51 6.16; Ru 5.39 0.78 -4.53; Ru 6.79 -0.51 1.94; Ru 3.21 3.35 5.46; Ru -0.40 0.61 -7.15; Ru 0.68 3.66 6.16; Ru -3.65 -1.03 -6.13; Ru -3.29 1.24 6.31; Ru 0.29 -0.87 7.19; Ru -0.76 1.53 7.06; Ru -2.94 -2.51 6.16; Ru -0.75 -5.10 -5.25; Ru 2.48 -3.45 -6.28; Ru -2.56 -3.45 -6.28; Ru 6.08 -0.69 4.57; Ru -0.05 -3.14 -6.99; Ru -1.47 3.03 -6.99; Ru -0.03 5.14 -6.13; Ru 2.13 0.90 -7.87; Ru -1.86 -4.93 6.31; Ru -2.22 -0.57 7.91; Ru -6.17 -1.32 -5.37; Ru -1.85 -1.49 -8.02; Ru 4.29 1.53 7.06; Ru 3.57 3.03 -6.99; Ru -6.54 -0.40 5.28; Ru 2.82 -0.57 7.91; Ru -2.92 0.90 -7.87; Ru 0.66 -4.64 7.06; Ru 4.65 0.61 -7.15; Ru -1.14 -2.99 8.03; Ru -4.76 -0.87 7.19; Ru 3.19 -1.49 -8.02; Ru 0.67 -1.20 -8.75; Ru 2.49 3.18 8.03; Ru 5.34 -0.87 7.19; Ru -2.56 3.18 8.03; Ru -5.45 0.61 -7.15; Ru 1.07 1.10 8.96; Ru 0.33 2.56 -8.85; Ru 1.36 -2.69 8.71; Ru -0.06 3.48 8.71; Ru 1.77 4.68 -8.01; Ru -1.49 -5.27 -7.87; Ru 1.76 -3.61 -8.85; Ru 1.40 5.60 7.91; Ru -1.10 0.46 -9.75; Ru -3.68 -2.69 8.71; Ru -0.41 -1.01 9.79; Ru -4.38 -1.20 -8.75; Ru -3.98 1.10 8.96; Ru -1.44 1.38 9.69; Ru -3.29 -3.61 -8.85; Ru -0.76 -3.31 -9.53; Ru -2.19 2.86 -9.53; Ru 2.86 2.86 -9.53; Ru 3.60 1.38 9.69; Ru 5.72 -1.20 -8.75; Ru 3.95 0.46 -9.75; Ru 1.42 0.72 -10.50; Ru 2.10 -0.78 10.46; Ru -0.02 -4.79 9.69; Ru 4.64 -1.00 9.79; Ru -2.95 -0.78 10.46; Ru 6.12 1.10 8.96; Ru 2.52 -1.66 -10.61; Ru -2.53 -1.66 -10.61; Ru 1.74 3.06 10.52; Ru -1.88 -3.11 10.52; Ru -3.63 0.72 -10.50; Ru -5.45 -1.00 9.79; Ru 3.17 -3.11 10.52; Ru -0.05 -1.35 -11.42; Ru -6.15 0.46 -9.75; Ru 1.09 4.51 -10.61; Ru -0.39 2.41 -11.32; Ru 0.72 -2.82 11.29; Ru 0.43 0.83 11.64; Ru 0.67 5.39 10.46; Ru -0.71 3.35 11.29; Ru 1.03 -3.76 -11.32; Ru 6.46 0.72 -10.50; Ru -4.33 -2.82 11.29; Ru 4.66 2.41 -11.32; Ru 5.00 -1.35 -11.42; Ru -4.62 0.83 11.64; Ru 2.18 2.66 -12.09; Ru -5.10 -1.35 -11.42; Ru -1.93 0.21 12.43; Ru -1.44 -3.51 -12.09; Ru -2.86 2.66 -12.09; Ru 3.11 0.21 12.43; Ru 5.47 0.83 11.64; Ru -6.98 0.21 12.43"}, "run_times": ["relaxations with the learned potential PET-MAD, which propose the guest's sites, 3 runs (96 to 168 atoms): 101 to 211 s each on 16 vCPUs (AMD EPYC, Intel Xeon).", "r²SCAN relaxation, 4 runs (96 to 97 atoms): 79 to 957 s each on 8 vCPUs (AMD EPYC).", "r²SCAN single point, with a search for lower electronic states, in the DFT code, 2 runs (96 atoms): 659 to 1,016 s each on 8 vCPUs (AMD EPYC).", "PBEsol stresses of the perfect crystal, for its lattice, in the DFT code (2 atoms): 13 s on 16 vCPUs (AMD EPYC).", "PBEsol single point, with a search for lower electronic states, in the DFT code, 2 runs (96 atoms): 295 to 507 s each on 8 vCPUs (AMD EPYC).", "RPBE stresses of the perfect crystal, for its lattice, in the DFT code (2 atoms): 13 s on 16 vCPUs (AMD EPYC).", "RPBE single point, with a search for lower electronic states, in the DFT code, 2 runs (96 atoms): 255 to 516 s each on 8 vCPUs (AMD EPYC).", "r²SCAN relaxation, 6 runs (168 atoms): 213 to 377 s each on 16 vCPUs (AMD EPYC).", "r²SCAN relaxation, 13 runs (168 atoms): 12 to 44 s each on one H200.", "r²SCAN single point, with a search for lower electronic states, in the DFT code, 8 runs (168 atoms): 1,193 to 1,911 s each on 16 vCPUs (AMD EPYC, Intel Xeon).", "PBEsol single point, with a search for lower electronic states, in the DFT code, 4 runs (168 atoms): 25 to 39 s each on one H200.", "PBEsol single point, with a search for lower electronic states, in the DFT code (168 atoms): 880 s on 16 vCPUs (AMD EPYC).", "RPBE single point, with a search for lower electronic states, in the DFT code, 4 runs (168 atoms): 26 to 49 s each on one H200.", "RPBE single point, with a search for lower electronic states, in the DFT code (168 atoms): 891 s on 16 vCPUs (AMD EPYC).", "r²SCAN single point, with a search for lower electronic states, in the DFT code, 8 runs (168 atoms): 169 to 239 s each on one H200."]}